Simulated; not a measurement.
{"material": "P-42₁m BaTe₃(100) on I4/mmm Th₂N₂Te(103)", "family": "junctions of semiconductors and insulators", "design": {"substrate": "Th2N2Te", "film": "BaTe3", "fit": 1}, "method": "One abrupt interface between two stoichiometric slabs in vacuum, at 0 K, with the film strained to the substrate. Indices are on the axes of each space group's standard setting. Each crystal was relaxed beforehand in r²SCAN+rVV10 in VASP. The learned potential PET-MAD ranked its faces and endings, and with D3 chose the arrangement, and but for magnetic metals and some other magnets set the film's thinning and inner displacements and each slab's far face, which DFT holds as they are. r²SCAN+rVV10 in our DFT code (PAW, 480 eV, dipole correction) relaxed up to 6 Å on each side of the interface, and the same atoms of each slab alone, for up to three pairs of endings. The values are those of the pair with the highest work of separation less the cost of its two cuts, which is the potential's less what the bare slabs gain in DFT. Band edges are those of the unstrained bulk crystals in HSE06, plus any spin–orbit shift from r²SCAN in VASP, lined up by the atoms' potentials in each slab's middle, and followed to the interface along any field there.", "check_against_measurements": {"summary": "The valence offsets were compared with published measurements on 103 pairs, whatever face was measured, and the conduction offsets on 40, many of them derived from measured gaps. They were 0.91 and 0.93 eV off (root mean square). Half of the valence offsets were within 0.38 eV, but 19 missed by over 1 eV, and the worst by 3.9 eV. Sorted afterwards, those with a face that is said to be made neutral by a partly filled plane, or with a warning of a field, did no better than predicting no change, and those with a gap of over 6 eV were about 1.2 eV off. The work and the dipole are unchecked. About a fifth of the library was added after this comparison: most of its magnets, ordered alloys and semimetals, every crystal of over 24 atoms, and those with Pr, Nd or a noble gas.", "properties": {"valence offset": {"bar": "missed, with a mean error in a change of 0.92 eV, against a bar of 0.35 and 1.76 for predicting no change", "least_change_taken_as_resolved": "0.95 eV"}, "conduction offset": {"bar": "missed, with a mean error in a change of 0.70 eV, against a bar of 0.35 and 1.42 for predicting no change", "least_change_taken_as_resolved": "0.95 eV"}}}, "known_limit": "Our DFT code often warns that a k-mesh, which is shifted off Γ, lacks the crystal's symmetry. For 107 bulk crystals with that warning, the HSE06 gaps were within 0.1 eV of VASP's. Its effect on the slabs is untested.", "warnings": ["Nothing tests how far the two crystals would react in time, or whether this interface could be grown. Other faces, endings or oxygen contents can give very different values."], "caution": "Some of these results are doubtful; see the notes after them.", "substrate": {"formula": "Th2N2Te", "space_group": "I4/mmm", "lattice_lengths_A": [4.096, 4.096, 13.086], "face": "(103)", "cells_in_the_ending": 1, "outer_planes_before_relaxing": "N, Th₂Te at 0.7 Å, N at 1.5 Å, N at 3.0 Å", "on_the_relaxed_bare_face": "each element's outermost atom lies at a depth of 0.0 Å for N, 0.7 Å for Th and 0.7 Å for Te", "hse06_gap_eV": 2.05, "r2scan_rvv10_gap_without_spin_orbit_coupling_eV": 1.98, "spin_orbit_coupling_included": true, "bare_ionisation_energy_eV": 4.38, "bare_electron_affinity_eV": 2.33}, "film": {"formula": "BaTe3", "space_group": "P-42_1m", "lattice_lengths_A": [7.971, 7.971, 4.426], "face": "(100)", "cells_in_the_ending": 1, "outer_planes_before_relaxing": "Te, BaTe at 1.6 Å", "on_the_relaxed_bare_face": "each element's outermost atom lies at a depth of 0.0 Å for Te and 1.9 Å for Ba", "note": "The lattice lengths are the unstrained crystal's, and the bare levels the strained film's.", "hse06_gap_eV": 1.38, "r2scan_rvv10_gap_without_spin_orbit_coupling_eV": 1.07, "spin_orbit_coupling_included": true, "bare_ionisation_energy_eV": 5.73, "bare_electron_affinity_eV": 4.34}, "fit": "3 cells of BaTe₃(100) on 3 of Th₂N₂Te(103), with [01-1] along [3-1-1], in 110.3 Å² and 177 atoms; the film is strained by +3.2% and +1.0% in the plane and −1.8% along its normal", "values": {"valence_offset_eV": -0.56, "conduction_offset_eV": -1.22, "work_of_separation_J_per_m2": 0.56, "shortest_distance_across_A": 2.09, "interface_dipole_eV": 0.79, "alignment": "staggered (type II), with the lower conduction edge in BaTe₃ and the higher valence edge in Th₂N₂Te"}, "standard_errors": {}, "definitions": {"valence_offset_eV": "The film's valence edge less the substrate's.", "conduction_offset_eV": "The film's conduction edge less the substrate's.", "work_of_separation_J_per_m2": "The energy to part the interface into two relaxed slabs, with the film still strained.", "shortest_distance_across_A": "The shortest distance between an atom of the substrate and one of the film.", "interface_dipole_eV": "How far joining raises the film's levels against the substrate's, from where a common vacuum level puts them."}, "search": ["the learned potential PET-MAD, with D3's dispersion, relaxed 32 placings, and has a work of separation of 0.62 J/m² for this one", "Th₂N₂Te ends, before relaxing and in one cell of its face, in N, Th₂Te at 0.7 Å, N at 1.5 Å, N at 3.0 Å", "BaTe₃ ends, before relaxing and in one cell of its face, in Te, BaTe at 1.6 Å"], "other_endings": [], "bonding": "shortest distance across 2.09 Å (Te–N, the film's atom first); contacts within 1.17 times their covalent radii and 0.7 Å of both atoms' shortest: Te–N 0.9 per nm² at 2.09 Å, Te–Te 0.9 per nm² at 3.16 Å, Te–Th 5.4 per nm² at 3.36–3.78 Å", "structure": {"cell_A": [[2.048, 8.976, 0.0], [-12.289, 0.0, 0.0], [0.0, 0.0, 57.6]], "symbols": "N Th Te Th N N Th Te Th N N Th Te Th N N Th Te Th N N Th Te Th N N Th Te Th N N Th Te Th N N Th Te Th N N Th Te Th N N Th Te Th N N Th Te Th N N Th Te Th N N Th Te Th N N Th Te Th N N Th Te Th N N Th Te Th N N Th Te Th N N Th Te Th N N Th Te Th N N Th Te Th N N Th Te Th N Te Ba Te Te Te Ba Te Te Te Ba Te Te Te Ba Te Te Te Ba Te Te Te Ba Te Te Te Ba Te Te Te Ba Te Te Te Ba Te Te Te Ba Te Te Te Ba Te Te Te Ba Te Te Te Ba Te Te Te Ba Te Te Te Ba Te Te Te Ba Te Te Te Ba Te Te Te Ba Te Te", "substrate_atoms": 105, "positions_from_the_learned_potential_A": [[-6.15, 3.99, 6.73], [-6.15, 1.73, 7.48], [-6.14, 7.84, 7.49], [-8.2, 4.74, 7.43], [-8.2, 2.58, 8.19], [-6.14, 1.25, 9.69], [-8.2, 7.96, 10.37], [-6.13, 5.01, 10.38], [-8.2, 2.04, 10.5], [-6.15, 8.82, 11.17], [-8.19, 7.43, 12.64], [-8.19, 5.2, 13.35], [-6.14, 2.24, 13.39], [-6.14, 8.26, 13.42], [-6.14, 6.03, 14.13], [-8.19, 4.63, 15.63], [-8.19, 2.39, 16.34], [-8.19, 8.41, 16.37], [-6.14, 5.46, 16.41], [-6.14, 3.22, 17.12], [-8.19, 1.82, 18.61], [-6.14, 8.56, 19.32], [-8.19, 5.61, 19.36], [-6.14, 2.65, 19.39], [-6.14, 0.42, 20.1], [-6.13, 8.0, 21.56], [-6.14, 5.82, 22.31], [-8.17, 2.9, 22.29], [-8.21, 8.85, 22.37], [-8.18, 6.63, 23.07], [-6.16, 5.28, 24.58], [-6.15, 3.1, 25.29], [-8.19, 0.25, 25.06], [-8.18, 6.12, 25.36], [-8.18, 3.85, 26.06], [-2.05, 3.99, 6.73], [-2.06, 1.73, 7.48], [-2.04, 7.84, 7.49], [-4.1, 4.74, 7.43], [-4.1, 2.58, 8.19], [-2.05, 1.25, 9.69], [-4.1, 7.96, 10.37], [-2.04, 5.01, 10.38], [-4.1, 2.04, 10.5], [-2.05, 8.82, 11.17], [-4.1, 7.43, 12.64], [-4.1, 5.2, 13.35], [-2.05, 2.24, 13.39], [-2.05, 8.26, 13.42], [-2.05, 6.03, 14.13], [-4.1, 4.63, 15.63], [-4.1, 2.39, 16.34], [-4.1, 8.41, 16.37], [-2.05, 5.46, 16.41], [-2.05, 3.22, 17.12], [-4.1, 1.82, 18.61], [-2.05, 8.56, 19.32], [-4.1, 5.61, 19.36], [-2.05, 2.65, 19.39], [-2.05, 0.42, 20.1], [-2.05, 7.98, 21.56], [-2.07, 5.74, 22.37], [-4.13, 2.88, 22.29], [-4.07, 8.84, 22.38], [-4.08, 6.62, 23.1], [-2.03, 5.16, 24.63], [-2.08, 3.14, 25.94], [-4.1, 0.16, 25.2], [-4.09, 6.1, 25.42], [-4.2, 3.87, 26.07], [-10.24, 3.99, 6.73], [-10.25, 1.73, 7.48], [-10.24, 7.84, 7.49], [-0.01, 4.74, 7.43], [-0.0, 2.58, 8.19], [-10.24, 1.25, 9.69], [-0.0, 7.96, 10.37], [-10.23, 5.01, 10.38], [-0.01, 2.04, 10.5], [-10.24, 8.82, 11.17], [-0.0, 7.43, 12.64], [0.0, 5.2, 13.35], [-10.24, 2.24, 13.39], [-10.24, 8.26, 13.42], [-10.24, 6.03, 14.13], [-0.0, 4.63, 15.63], [-0.0, 2.39, 16.34], [0.0, 8.41, 16.37], [-10.24, 5.46, 16.41], [-10.24, 3.22, 17.12], [-0.0, 1.82, 18.61], [-10.24, 8.56, 19.32], [0.0, 5.61, 19.36], [-10.24, 2.65, 19.39], [-10.24, 0.42, 20.1], [-10.25, 7.99, 21.54], [-10.24, 5.82, 22.32], [0.05, 2.85, 22.3], [-0.02, 8.85, 22.39], [-0.02, 6.59, 23.07], [-10.21, 5.24, 24.57], [-10.18, 3.07, 25.31], [-10.26, 8.87, 25.05], [-0.01, 6.08, 25.35], [0.13, 3.82, 26.12], [0.17, 7.69, 50.87], [-9.11, 7.65, 48.88], [-2.21, 7.53, 49.44], [-11.1, 2.15, 47.85], [0.39, 7.92, 46.79], [0.47, 4.68, 45.26], [-9.53, 8.05, 45.27], [-11.78, 1.39, 43.7], [-0.15, 7.38, 42.91], [-9.11, 7.68, 41.34], [-2.52, 7.3, 41.36], [-11.2, 2.0, 39.78], [0.39, 7.97, 38.99], [0.47, 4.68, 37.43], [-9.53, 8.05, 37.44], [-11.78, 1.39, 35.87], [-0.15, 7.38, 35.07], [-9.11, 7.68, 33.51], [-2.52, 7.3, 33.53], [-11.24, 1.95, 32.01], [0.64, 7.95, 31.18], [0.4, 4.71, 30.0], [-9.55, 8.27, 29.34], [-11.83, 1.88, 28.03], [-5.29, 1.7, 50.87], [-2.28, 1.67, 48.88], [-7.68, 1.55, 49.44], [-2.23, 5.14, 47.85], [-5.07, 1.94, 46.79], [-2.95, 7.67, 45.26], [-2.71, 2.06, 45.27], [-2.9, 4.38, 43.7], [-5.62, 1.4, 42.91], [-2.28, 1.7, 41.34], [-7.98, 1.32, 41.36], [-2.33, 4.99, 39.78], [-5.07, 1.98, 38.99], [-2.95, 7.67, 37.43], [-2.71, 2.06, 37.44], [-2.9, 4.38, 35.87], [-5.62, 1.4, 35.07], [-2.28, 1.7, 33.51], [-7.98, 1.32, 33.53], [-2.44, 4.97, 31.9], [-5.13, 2.24, 31.01], [-2.76, 8.06, 30.07], [-2.75, 2.29, 29.48], [-1.93, 5.88, 27.89], [-8.71, 4.69, 50.87], [-5.69, 4.66, 48.88], [-11.09, 4.54, 49.44], [-5.64, 8.13, 47.85], [-8.49, 4.93, 46.79], [-8.41, 1.68, 45.26], [-6.12, 5.06, 45.27], [-6.32, 7.37, 43.7], [-9.03, 4.39, 42.91], [-5.69, 4.69, 41.34], [0.89, 4.31, 41.36], [-5.74, 7.98, 39.78], [-8.49, 4.98, 38.99], [-8.41, 1.68, 37.43], [-6.12, 5.06, 37.44], [-6.32, 7.37, 35.87], [-9.03, 4.39, 35.07], [-5.69, 4.69, 33.51], [0.89, 4.31, 33.53], [-5.78, 7.95, 31.92], [-8.41, 4.95, 31.0], [-8.6, 1.6, 29.8], [-6.07, 5.19, 29.54], [-6.18, 7.48, 27.82]], "relaxed_positions_A": [[-6.15, 3.99, 6.73], [-6.15, 1.73, 7.48], [-6.14, 7.84, 7.49], [-8.2, 4.74, 7.43], [-8.2, 2.58, 8.19], [-6.14, 1.25, 9.69], [-8.2, 7.96, 10.37], [-6.13, 5.01, 10.38], [-8.2, 2.04, 10.5], [-6.15, 8.82, 11.17], [-8.19, 7.43, 12.64], [-8.19, 5.2, 13.35], [-6.14, 2.24, 13.39], [-6.14, 8.26, 13.42], [-6.14, 6.03, 14.13], [-8.19, 4.63, 15.63], [-8.19, 2.39, 16.34], [-8.19, 8.41, 16.37], [-6.14, 5.46, 16.41], [-6.14, 3.22, 17.12], [-8.19, 1.82, 18.61], [-6.14, 8.56, 19.32], [-8.19, 5.61, 19.36], [-6.14, 2.65, 19.39], [-6.14, 0.42, 20.1], [-6.14, 7.98, 21.59], [-6.15, 5.77, 22.27], [-8.18, 2.85, 22.31], [-8.22, 8.81, 22.38], [-8.2, 6.57, 23.07], [-6.18, 5.21, 24.56], [-6.16, 3.02, 25.21], [-8.19, 0.2, 25.08], [-8.19, 6.04, 25.33], [-8.19, 3.76, 26.01], [-2.05, 3.99, 6.73], [-2.06, 1.73, 7.48], [-2.04, 7.84, 7.49], [-4.1, 4.74, 7.43], [-4.1, 2.58, 8.19], [-2.05, 1.25, 9.69], [-4.1, 7.96, 10.37], [-2.04, 5.01, 10.38], [-4.1, 2.04, 10.5], [-2.05, 8.82, 11.17], [-4.1, 7.43, 12.64], [-4.1, 5.2, 13.35], [-2.05, 2.24, 13.39], [-2.05, 8.26, 13.42], [-2.05, 6.03, 14.13], [-4.1, 4.63, 15.63], [-4.1, 2.39, 16.34], [-4.1, 8.41, 16.37], [-2.05, 5.46, 16.41], [-2.05, 3.22, 17.12], [-4.1, 1.82, 18.61], [-2.05, 8.56, 19.32], [-4.1, 5.61, 19.36], [-2.05, 2.65, 19.39], [-2.05, 0.42, 20.1], [-2.04, 7.96, 21.59], [-2.05, 5.72, 22.28], [-4.09, 2.76, 22.39], [-4.07, 8.8, 22.38], [-4.08, 6.55, 23.07], [-2.01, 5.07, 24.56], [-2.16, 2.99, 25.5], [-4.14, -0.07, 25.41], [-4.1, 6.01, 25.35], [-4.18, 3.76, 25.91], [-10.24, 3.99, 6.73], [-10.25, 1.73, 7.48], [-10.24, 7.84, 7.49], [-0.01, 4.74, 7.43], [-0.0, 2.58, 8.19], [-10.24, 1.25, 9.69], [-0.0, 7.96, 10.37], [-10.23, 5.01, 10.38], [-0.01, 2.04, 10.5], [-10.24, 8.82, 11.17], [0.0, 7.43, 12.64], [0.0, 5.2, 13.35], [-10.24, 2.24, 13.39], [-10.24, 8.26, 13.42], [-10.24, 6.03, 14.13], [0.0, 4.63, 15.63], [0.0, 2.39, 16.34], [0.0, 8.41, 16.37], [-10.24, 5.46, 16.41], [-10.24, 3.22, 17.12], [0.0, 1.82, 18.61], [-10.24, 8.56, 19.32], [0.0, 5.61, 19.36], [-10.24, 2.65, 19.39], [-10.24, 0.42, 20.1], [-10.26, 7.97, 21.58], [-10.24, 5.76, 22.27], [0.02, 2.78, 22.37], [-0.0, 8.81, 22.4], [-0.02, 6.55, 23.08], [-10.25, 5.17, 24.57], [-10.11, 2.96, 25.13], [-10.28, 8.86, 25.25], [-0.02, 6.03, 25.3], [0.1, 3.67, 26.05], [0.19, 7.99, 50.78], [-9.09, 7.95, 48.79], [-2.19, 7.84, 49.35], [-11.08, 2.45, 47.76], [0.41, 8.22, 46.71], [0.49, 4.98, 45.17], [-9.51, 8.35, 45.19], [-11.76, 1.69, 43.61], [-0.13, 7.68, 42.82], [-9.09, 7.98, 41.25], [-2.5, 7.61, 41.27], [-11.18, 2.3, 39.7], [0.41, 8.27, 38.9], [0.49, 4.98, 37.34], [-9.51, 8.35, 37.36], [-11.76, 1.69, 35.78], [-0.13, 7.68, 34.99], [-9.09, 7.98, 33.42], [-2.5, 7.61, 33.44], [-11.19, 2.29, 31.79], [0.16, 8.98, 30.55], [0.72, 5.49, 30.07], [-9.53, 8.37, 29.85], [-11.72, 2.83, 27.91], [-5.27, 2.01, 50.78], [-2.26, 1.97, 48.79], [-7.66, 1.85, 49.35], [-2.21, 5.45, 47.76], [-5.05, 2.24, 46.71], [-2.92, 7.97, 45.17], [-2.68, 2.37, 45.19], [-2.88, 4.68, 43.61], [-5.59, 1.7, 42.82], [-2.26, 2.0, 41.25], [-7.96, 1.62, 41.27], [-2.31, 5.29, 39.7], [-5.05, 2.29, 38.9], [-2.92, 7.97, 37.34], [-2.68, 2.37, 37.36], [-2.88, 4.68, 35.78], [-5.59, 1.7, 34.99], [-2.26, 2.0, 33.42], [-7.96, 1.62, 33.44], [-2.3, 5.3, 31.89], [-4.84, 2.2, 30.82], [-3.2, 7.95, 29.74], [-2.43, 2.69, 29.26], [-2.1, 5.43, 27.99], [-8.69, 5.0, 50.78], [-5.67, 4.96, 48.79], [-11.07, 4.85, 49.35], [-5.62, 8.44, 47.76], [-8.47, 5.23, 46.71], [-8.39, 1.99, 45.17], [-6.1, 5.36, 45.19], [-6.29, 7.67, 43.61], [-9.01, 4.69, 42.82], [-5.67, 4.99, 41.25], [0.91, 4.62, 41.27], [-5.72, 8.28, 39.7], [-8.46, 5.28, 38.9], [-8.39, 1.99, 37.34], [-6.1, 5.36, 37.36], [-6.29, 7.67, 35.78], [-9.01, 4.69, 34.99], [-5.67, 4.99, 33.42], [0.91, 4.62, 33.44], [-5.89, 8.3, 31.82], [-8.2, 4.91, 31.06], [-8.55, 1.95, 29.31], [-5.93, 5.25, 29.52], [-6.21, 7.5, 27.77]], "largest_force_eV_per_A": 0.06}, "notes_on_the_results": {"warnings": ["In the joined cell, through much of the slab of BaTe₃, some distances between neighbours have changed by about 0.3 Å beyond any strain, so it may no longer have the structure that is named."]}, "run_times": ["structure search with the learned potential PET-MAD and D3 (177 atoms): 169 s on 16 vCPUs (Intel Xeon).", "r²SCAN+rVV10 potentials and edges of a bulk crystal in our DFT code, 2 runs (5 to 8 atoms): 4 to 6 s each on 16 vCPUs (AMD EPYC).", "HSE06 band edges of a bulk crystal in our DFT code, 2 runs (5 to 8 atoms): 9 to 32 s each on 16 vCPUs (AMD EPYC, Intel Xeon).", "r²SCAN+rVV10 relaxation of a slab in our DFT code, 3 runs (72 to 177 atoms): 84 to 2,148 s each on 16 vCPUs (AMD EPYC, Intel Xeon).", "r²SCAN+rVV10 single point of a slab in our DFT code, 3 runs (72 to 177 atoms): 67 to 794 s each on 16 vCPUs (AMD EPYC)."]}